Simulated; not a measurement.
{"material": "amorphous Ga₁₂Ge₇Te₈₁", "family": "chalcogenide glasses", "design": {"Ge": 7, "As": 0, "Sb": 0, "Si": 0, "Ga": 12, "chalcogens": {"Te": 100}}, "nominal_atomic_percent": {"Ga": 12, "Ge": 7, "Te": 81.0}, "method": "One small cell of this glass, which a learned potential quenched from the melt. r²SCAN-D3 in the DFT code relaxed the atoms without spin, in a cell whose volume the potential had set, and HSE06 was run on the result. A gap lies between a cell's highest filled and lowest empty levels at Γ. The gap without tail states leaves about four orbitals per hundred atoms out of each band. The formation energy is from the elements' crystals, with no correction. The quench is many orders of magnitude faster than any real melt's, and the glass has no hydrogen or pores, so a deposited film may be denser or lighter. This composition may crystallise or unmix when it is really melted. In tests r²SCAN-D3 lowered the potential's resting cells by 20 to 75 meV/atom, so the potential's structures are approximate.", "check_against_measurements": "None of these values has been checked against measurements.", "atoms_in_the_cell": {"Ga": 10, "Ge": 6, "Te": 67}, "shows_crystalline_order": false, "formation_energy_ev_per_atom": -0.025, "r2scan_gap_ev": 0.418, "r2scan_gap_without_tail_states_ev": 0.975, "hse06_gap_ev": 0.687, "hse06_gap_without_tail_states_ev": 1.332, "relaxation": {"converged": true, "steps": 16, "energy_change_ev": -2.674, "largest_force_left_ev_per_angstrom": 0.049}, "structure_from_the_learned_potential": {"cubic_cell_side_angstrom": 14.327, "positions_angstrom": {"Ga": [[5.838, 9.014, 13.94], [2.446, 13.669, 6.758], [0.048, 5.367, 9.326], [5.588, 12.942, 4.825], [1.425, 2.277, 0.398], [7.818, 4.578, 7.039], [8.231, 1.713, 4.184], [10.985, 5.993, 8.313], [4.455, 4.83, 0.706], [4.477, 1.953, 6.426]], "Ge": [[5.373, 5.192, 4.408], [12.344, 12.35, 9.317], [11.397, 2.47, 6.31], [7.557, 11.38, 2.05], [3.965, 4.824, 8.567], [6.96, 11.204, 10.453]], "Te": [[10.674, 13.604, 0.836], [3.114, 11.031, 6.915], [2.284, 4.505, 13.53], [6.734, 10.324, 7.933], [13.97, 1.474, 13.0], [1.048, 8.974, 0.471], [3.241, 4.211, 5.944], [5.98, 13.863, 12.838], [8.871, 13.021, 10.592], [1.513, 5.667, 3.2], [14.035, 2.535, 6.526], [3.067, 7.397, 8.544], [12.065, 4.419, 10.054], [7.092, 7.325, 1.243], [8.21, 9.98, 4.154], [12.842, 9.648, 13.764], [8.889, 7.051, 9.489], [0.368, 10.443, 6.422], [0.219, 6.292, 0.844], [1.872, 3.556, 9.7], [0.399, 11.26, 9.496], [6.817, 1.412, 10.906], [3.186, 0.347, 0.73], [4.744, 3.138, 11.815], [7.136, 2.008, 6.622], [6.893, 12.976, 7.084], [5.112, 2.658, 2.01], [7.499, 3.944, 2.906], [4.637, 12.17, 11.127], [10.206, 1.271, 8.316], [3.536, 0.321, 4.544], [10.276, 4.897, 5.977], [10.055, 2.818, 12.745], [8.737, 1.18, 0.25], [5.119, 7.978, 10.306], [11.262, 11.941, 6.947], [10.909, 11.225, 11.182], [12.319, 11.144, 3.147], [14.182, 14.091, 6.524], [3.631, 0.744, 8.573], [3.691, 8.189, 12.684], [6.324, 4.972, 13.196], [12.399, 0.599, 9.865], [1.292, 12.705, 1.242], [0.767, 12.009, 12.196], [7.756, 4.542, 9.654], [7.744, 9.297, 12.111], [9.288, 11.307, 0.111], [10.614, 8.921, 3.386], [10.69, 5.508, 1.781], [5.153, 11.041, 1.067], [0.433, 2.589, 2.788], [0.49, 7.459, 10.852], [0.306, 9.706, 3.66], [1.62, 0.213, 11.453], [13.827, 14.21, 2.773], [4.404, 10.664, 4.404], [12.385, 7.36, 12.262], [9.895, 9.686, 7.738], [0.098, 6.061, 6.771], [12.444, 7.989, 7.431], [9.569, 7.011, 14.099], [7.092, 13.907, 2.891], [4.167, 6.803, 2.507], [6.608, 6.691, 6.137], [10.787, 1.238, 4.103], [12.039, 3.605, 0.178]]}}, "structure_relaxed_by_dft": {"cubic_cell_side_angstrom": 14.327, "positions_angstrom": {"Ga": [[5.865, 9.02, 14.177], [2.359, 13.564, 6.899], [0.128, 5.181, 9.295], [5.399, 12.825, 4.897], [1.14, 2.439, 0.345], [7.929, 4.549, 7.124], [8.085, 1.656, 4.234], [11.031, 5.986, 8.533], [4.357, 4.66, 0.768], [4.441, 1.833, 6.552]], "Ge": [[5.517, 5.147, 4.554], [12.4, 12.21, 9.187], [11.256, 2.278, 6.449], [7.696, 11.616, 2.195], [4.188, 4.7, 8.804], [7.147, 11.055, 10.579]], "Te": [[10.341, 14.166, 0.722], [3.038, 10.908, 6.89], [2.16, 4.662, 13.575], [7.054, 10.221, 7.998], [13.769, 1.318, 13.046], [0.851, 8.9, 0.354], [3.427, 4.214, 5.974], [6.107, 14.011, 12.508], [9.058, 12.854, 10.951], [1.379, 5.689, 3.329], [13.826, 2.323, 6.67], [3.11, 7.257, 8.893], [12.134, 4.412, 10.258], [7.046, 7.366, 1.527], [8.578, 10.358, 4.317], [12.894, 9.818, 13.279], [8.883, 7.176, 9.438], [0.288, 10.604, 6.275], [0.172, 6.192, 0.944], [1.909, 3.32, 9.126], [0.455, 11.188, 9.586], [6.546, 1.772, 10.778], [3.12, 0.666, 0.234], [4.675, 3.636, 11.761], [7.126, 1.984, 6.683], [7.068, 12.809, 6.968], [4.792, 2.348, 1.885], [7.309, 3.885, 3.011], [4.796, 12.001, 11.15], [10.036, 1.013, 8.425], [3.456, 0.271, 4.699], [10.44, 4.81, 6.177], [9.84, 3.025, 12.626], [8.346, 1.728, 0.227], [5.318, 7.935, 10.643], [11.31, 11.768, 6.799], [10.91, 10.784, 10.855], [12.278, 11.089, 2.797], [14.115, 13.761, 6.383], [3.875, 0.39, 8.658], [3.692, 8.349, 12.875], [6.345, 5.14, 13.502], [12.216, 0.403, 9.916], [1.706, 13.054, 1.708], [0.811, 12.347, 12.045], [8.047, 4.569, 9.719], [7.787, 9.172, 12.336], [9.126, 11.816, 0.033], [10.45, 8.966, 2.923], [10.808, 5.523, 1.684], [5.246, 11.149, 1.254], [0.316, 2.63, 2.827], [1.023, 7.204, 10.732], [0.39, 10.055, 3.406], [1.423, 0.621, 11.142], [13.679, 0.022, 2.361], [4.228, 10.579, 4.215], [12.222, 7.278, 12.14], [10.147, 9.31, 7.242], [14.283, 6.104, 6.804], [12.643, 8.015, 8.033], [10.007, 6.849, 13.752], [6.804, 14.002, 2.906], [4.4, 6.687, 2.577], [6.709, 6.706, 6.238], [10.614, 1.178, 4.18], [11.965, 3.477, 0.001]]}}, "run_times": ["a learned potential's quench at 0.5 K/ps in LAMMPS, 4 melts to a run, 4 runs (400 atoms): 5,842 to 6,575 s each on 4 vCPUs (AMD EPYC).", "a learned potential's quench of 6 small cells in LAMMPS (82 atoms): 276 s on 4 vCPUs (AMD EPYC).", "r²SCAN-D3 relaxation, 6 runs (80 to 83 atoms): 205 to 548 s each on 16 vCPUs (AMD EPYC, Intel Xeon).", "r²SCAN-D3 single point, 6 runs (80 to 83 atoms): 10 to 19 s each on 16 vCPUs (AMD EPYC, Intel Xeon).", "HSE06 single point, 6 runs (80 to 83 atoms): 30 to 163 s each on 16 vCPUs (AMD EPYC, Intel Xeon)."]}